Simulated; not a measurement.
{"material": "amorphous As₄₉Ge₈Se₄₃", "family": "chalcogenide glasses", "design": {"Ge": 8, "As": 49, "Sb": 0, "Si": 0, "Ga": 0, "chalcogens": {"Se": 100}}, "nominal_atomic_percent": {"As": 49, "Ge": 8, "Se": 43.0}, "method": "One small cell of this glass, which a learned potential quenched from the melt. r²SCAN-D3 in the DFT code relaxed the atoms without spin, in a cell whose volume the potential had set, and HSE06 was run on the result. A gap lies between a cell's highest filled and lowest empty levels at Γ. The gap without tail states leaves about four orbitals per hundred atoms out of each band. The formation energy is from the elements' crystals, with no correction. The quench is many orders of magnitude faster than any real melt's, and the glass has no hydrogen or pores, so a deposited film may be denser or lighter. This composition may crystallise or unmix when it is really melted. In tests r²SCAN-D3 lowered the potential's resting cells by 20 to 75 meV/atom, so the potential's structures are approximate.", "check_against_measurements": "None of these values has been checked against measurements.", "atoms_in_the_cell": {"As": 40, "Ge": 6, "Se": 35}, "shows_crystalline_order": false, "formation_energy_ev_per_atom": 0.002, "r2scan_gap_ev": 0.68, "r2scan_gap_without_tail_states_ev": 1.49, "hse06_gap_ev": 1.049, "hse06_gap_without_tail_states_ev": 1.933, "relaxation": {"converged": true, "steps": 31, "energy_change_ev": -3.151, "largest_force_left_ev_per_angstrom": 0.046}, "structure_from_the_learned_potential": {"cubic_cell_side_angstrom": 13.386, "positions_angstrom": {"As": [[7.974, 10.808, 12.426], [10.359, 13.14, 3.306], [10.897, 3.473, 0.323], [1.535, 3.317, 13.34], [8.474, 4.553, 11.184], [5.281, 9.353, 0.545], [6.23, 2.108, 11.008], [11.626, 1.209, 4.848], [3.092, 0.632, 11.687], [5.425, 11.063, 4.011], [11.15, 4.15, 2.801], [11.075, 7.351, 4.859], [9.202, 1.808, 7.924], [1.094, 8.284, 1.149], [1.497, 1.33, 6.417], [0.874, 2.135, 11.266], [8.174, 11.215, 1.487], [5.95, 12.315, 1.886], [7.276, 13.138, 11.401], [3.005, 5.672, 2.771], [2.363, 9.777, 6.733], [1.041, 6.775, 11.46], [4.388, 1.185, 9.662], [4.007, 7.426, 4.218], [10.666, 0.088, 6.844], [13.212, 3.43, 8.504], [2.435, 8.564, 12.466], [9.214, 10.046, 6.598], [4.843, 1.815, 13.046], [3.6, 13.309, 6.587], [6.771, 10.171, 7.12], [5.127, 4.323, 3.273], [8.933, 8.621, 4.573], [9.796, 4.101, 7.085], [0.698, 1.856, 1.917], [6.21, 6.62, 3.448], [8.891, 12.307, 5.526], [7.263, 7.207, 8.921], [9.234, 12.612, 9.929], [5.416, 12.306, 9.961]], "Ge": [[4.157, 9.374, 2.734], [2.539, 2.86, 4.788], [8.788, 1.467, 2.545], [13.24, 9.519, 6.963], [1.461, 6.812, 8.941], [10.011, 5.149, 9.313]], "Se": [[12.369, 8.046, 11.538], [12.839, 7.337, 7.831], [12.739, 0.553, 12.229], [9.662, 7.449, 8.856], [4.268, 7.247, 13.335], [6.898, 9.567, 9.448], [0.213, 5.213, 0.259], [3.32, 12.115, 4.506], [6.525, 0.941, 3.088], [0.299, 13.293, 4.879], [12.415, 9.347, 4.675], [7.007, 6.445, 11.187], [3.273, 8.209, 8.337], [10.332, 1.404, 10.039], [12.119, 4.144, 6.442], [3.871, 3.981, 12.829], [3.997, 11.729, 11.824], [2.951, 1.726, 2.715], [12.111, 11.001, 8.278], [1.975, 4.549, 8.328], [10.99, 6.565, 2.546], [1.32, 4.854, 4.293], [4.661, 3.686, 5.523], [9.086, 1.785, 0.227], [8.935, 3.629, 3.546], [0.598, 13.169, 0.723], [9.691, 5.439, 13.076], [10.212, 11.358, 11.754], [7.432, 8.889, 1.538], [2.007, 10.245, 2.245], [12.171, 4.767, 10.224], [2.552, 11.757, 8.106], [7.527, 6.845, 5.446], [12.637, 9.4, 0.065], [6.923, 12.566, 7.119]]}}, "structure_relaxed_by_dft": {"cubic_cell_side_angstrom": 13.386, "positions_angstrom": {"As": [[7.611, 11.029, 12.549], [10.395, 13.169, 3.603], [10.332, 3.664, 0.303], [1.67, 3.193, 13.337], [8.149, 4.315, 11.347], [5.243, 9.202, 0.807], [6.163, 1.662, 10.895], [11.537, 1.517, 4.999], [2.918, 0.246, 11.576], [5.205, 11.233, 3.951], [11.037, 4.127, 2.711], [11.15, 7.143, 4.744], [9.192, 1.752, 8.059], [1.027, 8.341, 1.015], [1.621, 1.636, 6.392], [1.11, 1.869, 11.278], [7.936, 11.768, 1.506], [5.711, 12.786, 2.056], [6.991, 12.723, 10.873], [3.227, 5.754, 2.693], [2.769, 9.79, 6.629], [1.22, 6.595, 11.422], [4.204, 0.847, 9.535], [4.052, 7.491, 4.291], [10.852, 0.207, 7.008], [13.15, 3.613, 8.606], [2.397, 8.595, 12.337], [9.305, 10.289, 6.393], [4.686, 1.489, 12.923], [3.493, 13.368, 6.532], [6.681, 9.962, 6.761], [5.463, 4.54, 3.223], [9.38, 8.988, 4.286], [9.611, 4.101, 7.46], [1.117, 1.897, 2.072], [6.264, 6.914, 3.31], [9.01, 12.651, 5.623], [7.483, 6.985, 8.576], [9.335, 12.535, 9.944], [5.047, 11.874, 9.456]], "Ge": [[3.913, 9.447, 2.846], [2.95, 2.998, 4.823], [8.71, 1.498, 2.942], [0.255, 9.324, 6.26], [1.277, 7.183, 9.025], [9.924, 4.999, 9.726]], "Se": [[12.384, 7.502, 11.877], [12.805, 8.385, 8.273], [12.865, 0.685, 12.604], [9.669, 7.326, 9.408], [4.438, 7.35, 12.906], [6.902, 9.265, 9.078], [0.354, 4.935, 0.537], [3.05, 12.151, 4.502], [6.556, 0.98, 3.756], [0.345, 0.509, 4.719], [0.041, 7.769, 4.425], [6.442, 5.611, 10.349], [3.315, 8.22, 8.336], [10.114, 1.404, 10.286], [11.86, 4.585, 6.828], [3.961, 3.793, 12.825], [4.756, 11.132, 13.026], [3.409, 1.829, 2.762], [12.097, 10.914, 5.672], [1.703, 4.941, 8.154], [10.851, 6.507, 2.439], [1.618, 4.822, 4.226], [5.038, 3.913, 5.506], [8.852, 1.759, 0.578], [8.944, 3.681, 3.858], [0.862, 13.168, 0.897], [8.815, 5.523, 13.346], [10.026, 11.528, 11.968], [7.564, 9.434, 1.986], [1.794, 10.295, 2.239], [12.083, 4.559, 10.608], [2.317, 11.809, 7.987], [7.852, 7.238, 5.088], [12.836, 9.534, 13.022], [6.359, 12.271, 7.464]]}}, "run_times": ["a learned potential's quench at 0.5 K/ps in LAMMPS, 4 melts to a run, 4 runs (400 atoms): 4,697 to 4,835 s each on 4 vCPUs (Intel Xeon).", "a learned potential's quench of 6 small cells in LAMMPS (81 atoms): 305 s on 4 vCPUs (AMD EPYC).", "r²SCAN-D3 relaxation, 6 runs (78 to 82 atoms): 130 to 487 s each on 16 vCPUs (AMD EPYC, Intel Xeon).", "r²SCAN-D3 single point, 6 runs (78 to 82 atoms): 12 to 22 s each on 16 vCPUs (AMD EPYC, Intel Xeon).", "HSE06 single point, 6 runs (78 to 82 atoms): 40 to 50 s each on 16 vCPUs (AMD EPYC)."]}